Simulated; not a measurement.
{"formula": "YSi3N5", "space_group": "P2_12_12_1", "property": "infrared spectrum", "method": {"name": "r²SCAN, from the harmonic vibrations at Γ and the Born charges", "program": "dft", "known_error": "In our tests of r²SCAN on 200 measured infrared and Raman lines of 41 crystals, half of the frequencies were within 1.6% and nine in ten within 7%, soft ones worst, but no intensity was compared with a measurement."}, "notes": ["By symmetry, the optical modes are 27A, seen in Raman spectra alone; and 26B1 + 26B2 + 26B3, seen in both Raman and infrared spectra.", "Only a few kinds of bond are examined in naming a mode's motion, so it may also stretch others.", "The lines are at their harmonic, transverse frequencies. Stability away from Γ wasn't calculated. Intensities are areas, averaged over directions and for a mole of the formula as it's written. A relative one has the largest as 100, and is null where symmetry forbids the line. Brackets give the direction of the field that is absorbed. Only the main shares of the kinetic energy are given.", "The remaining notes are on the crystal's structure and ground state.", "The gap in r²SCAN is typically 20 to 30% too narrow, by our tests."], "caution": "Some of these results are doubtful; see the notes after them.", "structure": {"cell": {"a": 4.715, "b": 7.74, "c": 11.158}, "sites": [["Y", "4a", 0.0034, 0.0536, 0.3201], ["Si", "4a", 0.0039, 0.7914, 0.5824], ["Si", "4a", 0.0318, 0.6626, 0.8354], ["Si", "4a", 0.0412, 0.9634, 0.0399], ["N", "4a", 0.0782, 0.8431, 0.9163], ["N", "4a", 0.1812, 0.8819, 0.1693], ["N", "4a", 0.183, 0.7045, 0.6994], ["N", "4a", 0.2048, 0.4782, 0.9002], ["N", "4a", 0.2275, 0.1452, 0.9839]], "relaxed_in": "r²SCAN", "starting_structure": "a guess, made by putting other elements into another crystal's structure, and relaxing or resizing it with learned potentials"}, "values": {"infrared_active_lines": 78, "strongest_line_cm-1": 852, "its_intensity_km_per_mol": 1368, "total_intensity_km_per_mol": 11571, "highest_polar_longitudinal_frequency_cm-1": 1247, "lines": [{"frequency_cm-1": 96, "symmetry": "B1 (∥ c)", "relative_intensity": 0, "raman_active": true, "kinetic_energy": "N 46%, Y 40%"}, {"frequency_cm-1": 98, "symmetry": "B3 (∥ a)", "relative_intensity": 9, "raman_active": true, "kinetic_energy": "N 48%, Y 38%"}, {"frequency_cm-1": 105, "symmetry": "A", "relative_intensity": null, "raman_active": true, "kinetic_energy": "Y 96%"}, {"frequency_cm-1": 107, "symmetry": "B2 (∥ b)", "relative_intensity": 0, "raman_active": true, "kinetic_energy": "Y 78%"}, {"frequency_cm-1": 112, "symmetry": "A", "relative_intensity": null, "raman_active": true, "kinetic_energy": "Y 57%, N 23%, Si 20%"}, {"frequency_cm-1": 125, "symmetry": "B1 (∥ c)", "relative_intensity": 4, "raman_active": true, "kinetic_energy": "Y 54%, N 34%"}, {"frequency_cm-1": 132, "symmetry": "A", "relative_intensity": null, "raman_active": true, "kinetic_energy": "Y 97%"}, {"frequency_cm-1": 136, "symmetry": "B2 (∥ b)", "relative_intensity": 11, "raman_active": true, "kinetic_energy": "Y 73%"}, {"frequency_cm-1": 138, "symmetry": "B1 (∥ c)", "relative_intensity": 2, "raman_active": true, "kinetic_energy": "Y 82%"}, {"frequency_cm-1": 146, "symmetry": "B2 (∥ b)", "relative_intensity": 3, "raman_active": true, "kinetic_energy": "Y 48%, N 47%"}, {"frequency_cm-1": 147, "symmetry": "B3 (∥ a)", "relative_intensity": 3, "raman_active": true, "kinetic_energy": "Y 90%"}, {"frequency_cm-1": 167, "symmetry": "A", "relative_intensity": null, "raman_active": true, "kinetic_energy": "N 40%, Si 31%, Y 29%"}, {"frequency_cm-1": 178, "symmetry": "B1 (∥ c)", "relative_intensity": 0, "raman_active": true, "kinetic_energy": "Si 36%, N 32%, Y 31%"}, {"frequency_cm-1": 184, "symmetry": "B3 (∥ a)", "relative_intensity": 0, "raman_active": true, "kinetic_energy": "Y 91%"}, {"frequency_cm-1": 206, "symmetry": "B2 (∥ b)", "relative_intensity": 0, "raman_active": true, "kinetic_energy": "N 51%, Si 28%, Y 21%"}, {"frequency_cm-1": 215, "symmetry": "B1 (∥ c)", "relative_intensity": 12, "raman_active": true, "kinetic_energy": "N 46%, Y 35%, Si 19%"}, {"frequency_cm-1": 217, "symmetry": "B2 (∥ b)", "relative_intensity": 3, "raman_active": true, "kinetic_energy": "N 43%, Y 32%, Si 25%"}, {"frequency_cm-1": 220, "symmetry": "B3 (∥ a)", "relative_intensity": 6, "raman_active": true, "kinetic_energy": "N 46%, Y 27%, Si 27%"}, {"frequency_cm-1": 247, "symmetry": "A", "relative_intensity": null, "raman_active": true, "kinetic_energy": "N 71%, Si 29%"}, {"frequency_cm-1": 251, "symmetry": "B3 (∥ a)", "relative_intensity": 5, "raman_active": true, "kinetic_energy": "N 75%, Si 23%"}, {"frequency_cm-1": 259, "symmetry": "B1 (∥ c)", "relative_intensity": 0, "raman_active": true, "kinetic_energy": "Si 50%, N 42%"}, {"frequency_cm-1": 260, "symmetry": "A", "relative_intensity": null, "raman_active": true, "kinetic_energy": "N 64%, Si 34%"}, {"frequency_cm-1": 268, "symmetry": "B2 (∥ b)", "relative_intensity": 0, "raman_active": true, "kinetic_energy": "Si 51%, N 44%"}, {"frequency_cm-1": 276, "symmetry": "A", "relative_intensity": null, "raman_active": true, "kinetic_energy": "N 70%, Si 24%"}, {"frequency_cm-1": 279, "symmetry": "A", "relative_intensity": null, "raman_active": true, "kinetic_energy": "N 55%, Si 42%"}, {"frequency_cm-1": 287, "symmetry": "B3 (∥ a)", "relative_intensity": 0, "raman_active": true, "kinetic_energy": "N 65%, Si 31%"}, {"frequency_cm-1": 298, "symmetry": "B2 (∥ b)", "relative_intensity": 0, "raman_active": true, "kinetic_energy": "Si 50%, N 47%"}, {"frequency_cm-1": 304, "symmetry": "A", "relative_intensity": null, "raman_active": true, "kinetic_energy": "Si 66%, N 34%"}, {"frequency_cm-1": 320, "symmetry": "B3 (∥ a)", "relative_intensity": 3, "raman_active": true, "kinetic_energy": "N 54%, Si 43%"}, {"frequency_cm-1": 331, "symmetry": "B1 (∥ c)", "relative_intensity": 0, "raman_active": true, "kinetic_energy": "N 81%, Si 18%"}, {"frequency_cm-1": 339, "symmetry": "B3 (∥ a)", "relative_intensity": 2, "raman_active": true, "kinetic_energy": "Si 54%, N 45%"}, {"frequency_cm-1": 361, "symmetry": "A", "relative_intensity": null, "raman_active": true, "kinetic_energy": "N 75%, Si 21%"}, {"frequency_cm-1": 370, "symmetry": "B1 (∥ c)", "relative_intensity": 6, "raman_active": true, "kinetic_energy": "N 55%, Si 43%"}, {"frequency_cm-1": 372, "symmetry": "B3 (∥ a)", "relative_intensity": 0, "raman_active": true, "kinetic_energy": "N 71%, Si 28%"}, {"frequency_cm-1": 375, "symmetry": "B2 (∥ b)", "relative_intensity": 2, "raman_active": true, "kinetic_energy": "N 73%, Si 26%"}, {"frequency_cm-1": 391, "symmetry": "B2 (∥ b)", "relative_intensity": 0, "raman_active": true, "kinetic_energy": "N 50%, Si 49%"}, {"frequency_cm-1": 397, "symmetry": "B1 (∥ c)", "relative_intensity": 0, "raman_active": true, "kinetic_energy": "N 72%, Si 26%"}, {"frequency_cm-1": 398, "symmetry": "A", "relative_intensity": null, "raman_active": true, "kinetic_energy": "N 53%, Si 46%"}, {"frequency_cm-1": 413, "symmetry": "B3 (∥ a)", "relative_intensity": 1, "raman_active": true, "kinetic_energy": "Si 57%, N 43%"}, {"frequency_cm-1": 416, "symmetry": "B1 (∥ c)", "relative_intensity": 0, "raman_active": true, "kinetic_energy": "N 69%, Si 29%"}, {"frequency_cm-1": 417, "symmetry": "A", "relative_intensity": null, "raman_active": true, "kinetic_energy": "N 70%, Si 29%"}, {"frequency_cm-1": 417, "symmetry": "B2 (∥ b)", "relative_intensity": 45, "raman_active": true, "kinetic_energy": "N 72%, Si 28%"}, {"frequency_cm-1": 431, "symmetry": "B3 (∥ a)", "relative_intensity": 2, "raman_active": true, "kinetic_energy": "N 57%, Si 42%"}, {"frequency_cm-1": 435, "symmetry": "B2 (∥ b)", "relative_intensity": 4, "raman_active": true, "kinetic_energy": "N 80%, Si 19%"}, {"frequency_cm-1": 442, "symmetry": "B1 (∥ c)", "relative_intensity": 0, "raman_active": true, "kinetic_energy": "N 57%, Si 41%"}, {"frequency_cm-1": 454, "symmetry": "B3 (∥ a)", "relative_intensity": 8, "raman_active": true, "kinetic_energy": "Si 57%, N 43%"}, {"frequency_cm-1": 459, "symmetry": "B2 (∥ b)", "relative_intensity": 0, "raman_active": true, "kinetic_energy": "Si 50%, N 50%"}, {"frequency_cm-1": 463, "symmetry": "A", "relative_intensity": null, "raman_active": true, "kinetic_energy": "N 57%, Si 43%"}, {"frequency_cm-1": 475, "symmetry": "B1 (∥ c)", "relative_intensity": 4, "raman_active": true, "kinetic_energy": "Si 69%, N 31%"}, {"frequency_cm-1": 479, "symmetry": "B3 (∥ a)", "relative_intensity": 0, "raman_active": true, "kinetic_energy": "N 60%, Si 40%"}, {"frequency_cm-1": 494, "symmetry": "A", "relative_intensity": null, "raman_active": true, "kinetic_energy": "Si 51%, N 49%"}, {"frequency_cm-1": 498, "symmetry": "B2 (∥ b)", "relative_intensity": 5, "raman_active": true, "kinetic_energy": "Si 50%, N 50%"}, {"frequency_cm-1": 511, "symmetry": "B3 (∥ a)", "relative_intensity": 32, "raman_active": true, "kinetic_energy": "Si 57%, N 43%"}, {"frequency_cm-1": 512, "symmetry": "B1 (∥ c)", "relative_intensity": 21, "raman_active": true, "kinetic_energy": "Si 53%, N 47%"}, {"frequency_cm-1": 514, "symmetry": "A", "relative_intensity": null, "raman_active": true, "kinetic_energy": "Si 55%, N 45%"}, {"frequency_cm-1": 519, "symmetry": "B1 (∥ c)", "relative_intensity": 0, "raman_active": true, "kinetic_energy": "N 63%, Si 35%"}, {"frequency_cm-1": 529, "symmetry": "B2 (∥ b)", "relative_intensity": 8, "raman_active": true, "kinetic_energy": "N 61%, Si 39%"}, {"frequency_cm-1": 562, "symmetry": "B3 (∥ a)", "relative_intensity": 0, "raman_active": true, "kinetic_energy": "N 70%, Si 29%"}, {"frequency_cm-1": 564, "symmetry": "A", "relative_intensity": null, "raman_active": true, "kinetic_energy": "Si 63%, N 37%"}, {"frequency_cm-1": 580, "symmetry": "A", "relative_intensity": null, "raman_active": true, "kinetic_energy": "N 55%, Si 45%"}, {"frequency_cm-1": 583, "symmetry": "B2 (∥ b)", "relative_intensity": 13, "raman_active": true, "kinetic_energy": "Si 55%, N 45%"}, {"frequency_cm-1": 586, "symmetry": "B3 (∥ a)", "relative_intensity": 3, "raman_active": true, "kinetic_energy": "Si 65%, N 34%"}, {"frequency_cm-1": 600, "symmetry": "B1 (∥ c)", "relative_intensity": 7, "raman_active": true, "kinetic_energy": "Si 52%, N 48%"}, {"frequency_cm-1": 630, "symmetry": "B1 (∥ c)", "relative_intensity": 0, "raman_active": true, "kinetic_energy": "Si 71%, N 29%"}, {"frequency_cm-1": 636, "symmetry": "B2 (∥ b)", "relative_intensity": 0, "raman_active": true, "kinetic_energy": "Si 78%, N 22%"}, {"frequency_cm-1": 664, "symmetry": "A", "relative_intensity": null, "raman_active": true, "kinetic_energy": "Si 73%, N 26%"}, {"frequency_cm-1": 676, "symmetry": "B3 (∥ a)", "relative_intensity": 2, "raman_active": true, "kinetic_energy": "Si 61%, N 39%"}, {"frequency_cm-1": 682, "symmetry": "B2 (∥ b)", "relative_intensity": 0, "raman_active": true, "kinetic_energy": "Si 69%, N 31%"}, {"frequency_cm-1": 695, "symmetry": "B1 (∥ c)", "relative_intensity": 10, "raman_active": true, "kinetic_energy": "Si 62%, N 37%"}, {"frequency_cm-1": 724, "symmetry": "A", "relative_intensity": null, "raman_active": true, "kinetic_energy": "N 55%, Si 45%", "motion": "stretches Si–N"}, {"frequency_cm-1": 728, "symmetry": "B1 (∥ c)", "relative_intensity": 23, "raman_active": true, "kinetic_energy": "N 56%, Si 44%"}, {"frequency_cm-1": 740, "symmetry": "B2 (∥ b)", "relative_intensity": 5, "raman_active": true, "kinetic_energy": "Si 56%, N 44%", "motion": "stretches Si–N"}, {"frequency_cm-1": 743, "symmetry": "B3 (∥ a)", "relative_intensity": 33, "raman_active": true, "kinetic_energy": "Si 60%, N 40%", "motion": "stretches Si–N"}, {"frequency_cm-1": 764, "symmetry": "B3 (∥ a)", "relative_intensity": 7, "raman_active": true, "kinetic_energy": "N 82%, Si 18%", "motion": "stretches Si–N"}, {"frequency_cm-1": 771, "symmetry": "B2 (∥ b)", "relative_intensity": 35, "raman_active": true, "kinetic_energy": "N 79%, Si 21%", "motion": "stretches Si–N"}, {"frequency_cm-1": 772, "symmetry": "A", "relative_intensity": null, "raman_active": true, "kinetic_energy": "N 72%, Si 28%", "motion": "stretches Si–N"}, {"frequency_cm-1": 774, "symmetry": "B1 (∥ c)", "relative_intensity": 1, "raman_active": true, "kinetic_energy": "N 79%, Si 21%", "motion": "stretches Si–N"}, {"frequency_cm-1": 783, "symmetry": "B1 (∥ c)", "relative_intensity": 48, "raman_active": true, "kinetic_energy": "N 51%, Si 49%", "motion": "stretches Si–N"}, {"frequency_cm-1": 807, "symmetry": "B2 (∥ b)", "relative_intensity": 6, "raman_active": true, "kinetic_energy": "N 66%, Si 34%", "motion": "stretches Si–N"}, {"frequency_cm-1": 810, "symmetry": "A", "relative_intensity": null, "raman_active": true, "kinetic_energy": "N 52%, Si 48%", "motion": "stretches Si–N"}, {"frequency_cm-1": 838, "symmetry": "B3 (∥ a)", "relative_intensity": 0, "raman_active": true, "kinetic_energy": "N 62%, Si 38%", "motion": "stretches Si–N"}, {"frequency_cm-1": 846, "symmetry": "A", "relative_intensity": null, "raman_active": true, "kinetic_energy": "N 83%, Si 17%", "motion": "stretches Si–N"}, {"frequency_cm-1": 852, "symmetry": "B3 (∥ a)", "relative_intensity": 100, "raman_active": true, "kinetic_energy": "N 74%, Si 26%", "motion": "stretches Si–N"}, {"frequency_cm-1": 857, "symmetry": "B2 (∥ b)", "relative_intensity": 98, "raman_active": true, "kinetic_energy": "N 73%, Si 27%", "motion": "stretches Si–N"}, {"frequency_cm-1": 861, "symmetry": "B1 (∥ c)", "relative_intensity": 0, "raman_active": true, "kinetic_energy": "N 72%, Si 28%", "motion": "stretches Si–N"}, {"frequency_cm-1": 886, "symmetry": "B1 (∥ c)", "relative_intensity": 36, "raman_active": true, "kinetic_energy": "N 85%, Si 15%", "motion": "stretches Si–N"}, {"frequency_cm-1": 901, "symmetry": "B2 (∥ b)", "relative_intensity": 7, "raman_active": true, "kinetic_energy": "N 86%", "motion": "stretches Si–N"}, {"frequency_cm-1": 913, "symmetry": "A", "relative_intensity": null, "raman_active": true, "kinetic_energy": "N 77%, Si 23%", "motion": "stretches Si–N"}, {"frequency_cm-1": 923, "symmetry": "B3 (∥ a)", "relative_intensity": 8, "raman_active": true, "kinetic_energy": "N 83%, Si 17%", "motion": "stretches Si–N"}, {"frequency_cm-1": 923, "symmetry": "A", "relative_intensity": null, "raman_active": true, "kinetic_energy": "N 83%, Si 17%", "motion": "stretches Si–N"}, {"frequency_cm-1": 949, "symmetry": "B3 (∥ a)", "relative_intensity": 20, "raman_active": true, "kinetic_energy": "N 78%, Si 21%", "motion": "stretches Si–N"}, {"frequency_cm-1": 951, "symmetry": "B1 (∥ c)", "relative_intensity": 21, "raman_active": true, "kinetic_energy": "N 83%, Si 17%", "motion": "stretches Si–N"}, {"frequency_cm-1": 954, "symmetry": "B2 (∥ b)", "relative_intensity": 2, "raman_active": true, "kinetic_energy": "N 86%", "motion": "stretches Si–N"}, {"frequency_cm-1": 996, "symmetry": "B3 (∥ a)", "relative_intensity": 32, "raman_active": true, "kinetic_energy": "N 86%", "motion": "stretches Si–N"}, {"frequency_cm-1": 1004, "symmetry": "A", "relative_intensity": null, "raman_active": true, "kinetic_energy": "N 84%, Si 16%", "motion": "stretches Si–N"}, {"frequency_cm-1": 1009, "symmetry": "B1 (∥ c)", "relative_intensity": 1, "raman_active": true, "kinetic_energy": "N 84%, Si 16%", "motion": "stretches Si–N"}, {"frequency_cm-1": 1021, "symmetry": "B2 (∥ b)", "relative_intensity": 0, "raman_active": true, "kinetic_energy": "N 81%, Si 19%", "motion": "stretches Si–N"}, {"frequency_cm-1": 1031, "symmetry": "B2 (∥ b)", "relative_intensity": 6, "raman_active": true, "kinetic_energy": "N 80%, Si 20%", "motion": "stretches Si–N"}, {"frequency_cm-1": 1042, "symmetry": "B1 (∥ c)", "relative_intensity": 56, "raman_active": true, "kinetic_energy": "N 81%, Si 19%", "motion": "stretches Si–N"}, {"frequency_cm-1": 1045, "symmetry": "A", "relative_intensity": null, "raman_active": true, "kinetic_energy": "N 81%, Si 19%", "motion": "stretches Si–N"}, {"frequency_cm-1": 1093, "symmetry": "B3 (∥ a)", "relative_intensity": 0, "raman_active": true, "kinetic_energy": "N 77%, Si 22%", "motion": "stretches Si–N"}, {"frequency_cm-1": 1167, "symmetry": "A", "relative_intensity": null, "raman_active": true, "kinetic_energy": "N 86%", "motion": "stretches Si–N"}, {"frequency_cm-1": 1174, "symmetry": "B3 (∥ a)", "relative_intensity": 0, "raman_active": true, "kinetic_energy": "N 85%", "motion": "stretches Si–N"}, {"frequency_cm-1": 1204, "symmetry": "B1 (∥ c)", "relative_intensity": 30, "raman_active": true, "kinetic_energy": "N 83%, Si 17%", "motion": "stretches Si–N"}, {"frequency_cm-1": 1224, "symmetry": "B2 (∥ b)", "relative_intensity": 26, "raman_active": true, "kinetic_energy": "N 81%, Si 19%", "motion": "stretches Si–N"}]}, "ground_state": {"method": "r²SCAN", "program": "dft", "energy_above_hull_meV_per_atom": 31, "magnetic_order": "none"}, "notes_on_the_results": {"notes": ["The second strongest line, at 857 cm⁻¹, is 98% as strong as the strongest, so a small error could make them change places.", "The Born charges, as means over directions and each element's atoms, are 3.71 for Y, 3.24 for Si and −2.69 for N. A line's dipole needn't follow from the mean Born charges, since their principal values run from −3.62 to −1.99 for N."]}, "run_times": {"this_property": ["r²SCAN DFPT Γ-point phonons, permittivity and Born charges with their ground state (36 atoms, 30 k-points, further k-points of its own for the field's response): 2.4 min on 16 vCPUs (AMD EPYC)."]}}